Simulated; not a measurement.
{"formula": "CoNbTe5", "space_group": "Cmcm", "property": "plasma frequency and Fermi velocity", "method": {"name": "r²SCAN+rVV10", "program": "The DFT code and BoltzTraP2 26.3.1", "known_error": "In our tests on 28 metals, its plasma frequencies missed the measured ones by 13% in the median and were mostly too high, most of all in the magnets Fe and FeSn, at 1.7 and 2.6 times the measured."}, "notes": ["BoltzTraP2 interpolated the bands from 288 irreducible k-points. The sums over the Fermi surface are at 300 K, without spin–orbit coupling. The plasma frequency is Drude's, unscreened. All electrons are taken to have one mean free path λ, which isn't calculated. Correlations that make electrons heavier are left out."], "structure": {"cell": {"a": 3.622, "b": 13.152, "c": 15.273}, "sites": [["Co", "4a", 0, 0, 0], ["Nb", "4c", 0, 0.4838, 0.25], ["Te", "4c", 0, 0.8224, 0.25], ["Te", "8f", 0, 0.0968, 0.1416], ["Te", "8f", 0, 0.3916, 0.0712]], "relaxed_in": "r²SCAN+rVV10", "starting_structure": "a guess, made by putting other elements into another crystal's structure, and relaxing or resizing it with learned potentials"}, "values": {"plasma_frequency_eV": 2.84, "rms_fermi_velocity_1e5_m_per_s": 4.35, "resistivity_times_mean_free_path_1e-16_ohm_m2": 27.6, "lowest_plasma_frequency_eV": 1.94, "highest_plasma_frequency_eV": 3.92, "resistivity_times_mean_free_path_along_best_axis_1e-16_ohm_m2": 15.5, "resistivity_times_mean_free_path_along_worst_axis_1e-16_ohm_m2": 51.4}, "ground_state": {"method": "r²SCAN+rVV10", "program": "dft", "energy_above_hull_meV_per_atom": 29, "magnetic_order": "none"}, "notes_on_the_results": {"notes": ["The plasma frequency is 3.92 eV along a, 2.27 along c and 1.94 along b, with a root mean square of 2.84. On their own k-mesh, these sums have 0.42 states per eV and atom at the Fermi level.", "The resistivity times λ is 15.5 × 10⁻¹⁶ Ω m² along a, 40.5 along c and 51.4 along b, with a harmonic mean of 27.6."]}, "run_times": {"this_property": ["r²SCAN+rVV10 single point with band energies, 5 runs (14 atoms, 225 k-points): from 18 s (bands at 68 k-points) to 38 s (bands at 320 k-points) on 16 vCPUs (AMD EPYC), summing to 2.4 min.", "BoltzTraP2, band interpolation and Boltzmann transport, 3 runs (14 atoms, 8 bands): from 3 s (68 irreducible k-points) to 3 s (288 irreducible k-points) on 4 vCPUs (AMD EPYC), summing to 9 s.", "Together these used 39 vCPU-minutes."]}}